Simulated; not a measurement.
{"material": "P4/nmm BaZrN₂(001) on P4/nmm LaCuOSe(102)", "family": "junctions of semiconductors and insulators", "design": {"substrate": "LaCuOSe", "film": "BaZrN2", "fit": 1}, "method": "One abrupt interface between two stoichiometric slabs in vacuum, at 0 K, with the film strained to the substrate. Indices are on the axes of each space group's standard setting. Each crystal was relaxed beforehand in r²SCAN+rVV10 in VASP. The learned potential PET-MAD ranked its faces and endings, and with D3 chose the arrangement, and but for magnetic metals and some other magnets set the film's thinning and inner displacements and each slab's far face, which DFT holds as they are. r²SCAN+rVV10 in our DFT code (PAW, 480 eV, dipole correction) relaxed up to 6 Å on each side of the interface, and the same atoms of each slab alone, for up to three pairs of endings. The values are those of the pair with the highest work of separation less the cost of its two cuts, which is the potential's less what the bare slabs gain in DFT. Band edges are those of the unstrained bulk crystals in HSE06, plus any spin–orbit shift from r²SCAN in VASP, lined up by the atoms' potentials in each slab's middle, and followed to the interface along any field there.", "check_against_measurements": {"summary": "The valence offsets were compared with published measurements on 103 pairs, whatever face was measured, and the conduction offsets on 40, many of them derived from measured gaps. They were 0.91 and 0.93 eV off (root mean square). Half of the valence offsets were within 0.38 eV, but 19 missed by over 1 eV, and the worst by 3.9 eV. Sorted afterwards, those with a face that is said to be made neutral by a partly filled plane, or with a warning of a field, did no better than predicting no change, and those with a gap of over 6 eV were about 1.2 eV off. The work and the dipole are unchecked. About a fifth of the library was added after this comparison: most of its magnets, ordered alloys and semimetals, every crystal of over 24 atoms, and those with Pr, Nd or a noble gas.", "properties": {"valence offset": {"bar": "missed, with a mean error in a change of 0.92 eV, against a bar of 0.35 and 1.76 for predicting no change", "least_change_taken_as_resolved": "0.95 eV"}, "conduction offset": {"bar": "missed, with a mean error in a change of 0.70 eV, against a bar of 0.35 and 1.42 for predicting no change", "least_change_taken_as_resolved": "0.95 eV"}}}, "warnings": ["Nothing tests how far the two crystals would react in time, or whether this interface could be grown. Other faces, endings or oxygen contents can give very different values."], "caution": "Some of these results are doubtful; see the notes after them.", "substrate": {"formula": "LaCuOSe", "space_group": "P4/nmm", "lattice_lengths_A": [4.043, 4.043, 8.748], "face": "(102)", "cells_in_the_ending": 1, "outer_planes_before_relaxing": "CuO, LaSe at 0.6 Å, LaSe at 0.9 Å, CuO at 1.5 Å", "on_the_relaxed_bare_face": "each element's outermost atom lies at a depth of 0.0 Å for O, 0.4 Å for Se, 0.6 Å for Cu and 0.7 Å for La", "hse06_gap_eV": 2.62, "r2scan_rvv10_gap_without_spin_orbit_coupling_eV": 1.82, "spin_orbit_coupling_included": true, "bare_ionisation_energy_eV": 4.49, "bare_electron_affinity_eV": 1.86}, "film": {"formula": "BaZrN2", "space_group": "P4/nmm", "lattice_lengths_A": [4.163, 4.163, 8.362], "face": "(001)", "cells_in_the_ending": 1, "outer_planes_before_relaxing": "BaN, Zr at 2.2 Å, N₂ at 2.9 Å", "on_the_relaxed_bare_face": "each element's outermost atom lies at a depth of 0.0 Å for Ba, 0.4 Å for N and 2.4 Å for Zr", "note": "The lattice lengths are the unstrained crystal's, and the bare levels the strained film's.", "hse06_gap_eV": 1.98, "r2scan_rvv10_gap_without_spin_orbit_coupling_eV": 1.43, "spin_orbit_coupling_included": true, "bare_ionisation_energy_eV": 2.17, "bare_electron_affinity_eV": 0.18}, "fit": "3 cells of BaZrN₂(001) on 1 of LaCuOSe(102), with [100] along [010], in 48.2 Å² and 128 atoms; the film is strained by −2.9% and −4.6% in the plane and +4.7% along its normal", "values": {"valence_offset_eV": 0.29, "conduction_offset_eV": -0.35, "work_of_separation_J_per_m2": 1.06, "shortest_distance_across_A": 1.9, "interface_dipole_eV": -2.03, "alignment": "straddling (type I), with the lower conduction edge in BaZrN₂ and the higher valence edge in BaZrN₂"}, "standard_errors": {}, "definitions": {"valence_offset_eV": "The film's valence edge less the substrate's.", "conduction_offset_eV": "The film's conduction edge less the substrate's.", "work_of_separation_J_per_m2": "The energy to part the interface into two relaxed slabs, with the film still strained.", "shortest_distance_across_A": "The shortest distance between an atom of the substrate and one of the film.", "interface_dipole_eV": "How far joining raises the film's levels against the substrate's, from where a common vacuum level puts them."}, "search": ["the learned potential PET-MAD, with D3's dispersion, relaxed 32 placings, and has a work of separation of 1.07 J/m² for this one", "LaCuOSe ends, before relaxing and in one cell of its face, in CuO, LaSe at 0.6 Å, LaSe at 0.9 Å, CuO at 1.5 Å", "BaZrN₂ ends, before relaxing and in one cell of its face, in BaN, Zr at 2.2 Å, N₂ at 2.9 Å"], "other_endings": [], "bonding": "shortest distance across 1.90 Å (N–Cu, the film's atom first); contacts within 1.17 times their covalent radii and 0.7 Å of both atoms' shortest: N–Cu 2.1 per nm² at 1.90 Å, Ba–O 2.1 per nm² at 2.62 Å, Ba–Se 4.2 per nm² at 3.12–3.42 Å, Ba–La 2.1 per nm² at 3.79 Å", "structure": {"cell_A": [[4.043, 0.0, 0.0], [0.0, 11.912, 0.0], [0.0, 0.0, 60.48]], "symbols": "Cu O Se La La Se Cu O Cu O Se La La Se Cu O Cu O Se La La Se Cu O Cu O Se La La Se Cu O Cu O Se La La Se Cu O Cu O Se La La Se Cu O Cu O Se La La Se Cu O Ba N Zr N N Zr N Ba Ba N Zr N N Zr N Ba Ba N Zr N N Zr N Ba Ba N Zr N N Zr N Ba Ba N Zr N N Zr N Ba Ba N Zr N N Zr N Ba Ba N Zr N N Zr N Ba Ba N Zr N N Zr N Ba Ba N Zr N N Zr N Ba", "substrate_atoms": 56, "positions_from_the_learned_potential_A": [[0.0, 7.51, 7.98], [0.0, 1.4, 7.46], [4.04, 9.9, 7.82], [4.04, 3.62, 8.14], [2.02, 0.49, 8.21], [2.02, 6.24, 8.22], [2.02, 8.87, 8.9], [2.02, 2.75, 8.9], [0.01, 10.06, 10.28], [4.04, 4.1, 10.39], [0.0, 0.61, 10.84], [4.04, 6.41, 11.01], [2.02, 3.21, 11.26], [2.02, 9.0, 11.37], [2.02, 11.44, 11.82], [2.02, 5.49, 11.84], [0.0, 0.94, 13.32], [0.0, 6.89, 13.32], [0.0, 3.39, 13.8], [0.0, 9.17, 13.96], [2.02, 5.99, 14.16], [2.02, 11.77, 14.32], [2.02, 2.31, 14.8], [2.02, 8.26, 14.8], [0.0, 3.68, 16.29], [0.0, 9.64, 16.29], [0.0, 6.13, 16.77], [0.0, 0.0, 16.93], [2.02, 8.73, 17.13], [2.02, 2.6, 17.28], [2.02, 5.05, 17.77], [2.02, 11.01, 17.77], [0.0, 6.42, 19.26], [0.0, 0.47, 19.26], [0.0, 8.88, 19.74], [0.0, 2.75, 19.9], [2.02, 11.47, 20.09], [2.02, 5.34, 20.25], [2.02, 7.8, 20.74], [2.02, 1.84, 20.74], [4.0, 9.21, 22.21], [4.04, 3.23, 22.24], [0.01, 11.66, 22.7], [4.03, 5.53, 22.73], [2.03, 2.31, 23.07], [1.97, 8.11, 23.22], [2.02, 10.57, 23.62], [2.01, 4.64, 23.62], [0.26, 0.12, 25.21], [4.01, 6.03, 25.11], [4.0, 2.54, 25.84], [3.95, 8.29, 25.73], [2.02, 5.11, 25.82], [2.23, 10.88, 26.07], [3.31, 0.85, 27.45], [1.93, 7.38, 26.6], [3.36, 4.81, 53.02], [1.32, 6.79, 52.53], [1.33, 6.8, 50.53], [3.35, 6.8, 49.77], [1.33, 4.81, 49.67], [3.35, 4.81, 48.94], [3.35, 4.81, 46.93], [1.33, 6.8, 46.66], [3.35, 4.81, 44.07], [1.33, 6.8, 43.79], [1.33, 6.8, 41.78], [3.35, 6.8, 41.02], [1.33, 4.81, 40.94], [3.35, 4.81, 40.18], [3.35, 4.81, 38.17], [1.33, 6.8, 37.9], [3.35, 4.81, 35.31], [1.33, 6.8, 35.04], [1.33, 6.78, 33.03], [3.35, 6.78, 32.29], [1.32, 4.79, 32.19], [3.34, 4.8, 31.41], [3.3, 4.8, 29.42], [1.43, 6.87, 29.11], [3.36, 0.84, 53.02], [1.32, 2.82, 52.53], [1.33, 2.83, 50.53], [3.35, 2.82, 49.77], [1.33, 0.84, 49.67], [3.35, 0.84, 48.94], [3.35, 0.84, 46.93], [1.33, 2.83, 46.66], [3.35, 0.84, 44.07], [1.33, 2.83, 43.79], [1.33, 2.83, 41.78], [3.35, 2.83, 41.02], [1.33, 0.84, 40.94], [3.35, 0.84, 40.18], [3.35, 0.84, 38.17], [1.33, 2.83, 37.9], [3.35, 0.84, 35.31], [1.33, 2.83, 35.04], [1.32, 2.82, 33.01], [3.35, 2.8, 32.28], [1.32, 0.85, 32.12], [3.34, 0.85, 31.37], [3.32, 0.83, 29.37], [1.27, 2.88, 28.92], [3.36, 8.78, 53.02], [1.32, 10.76, 52.53], [1.33, 10.77, 50.53], [3.35, 10.77, 49.77], [1.33, 8.78, 49.67], [3.35, 8.78, 48.94], [3.35, 8.78, 46.93], [1.33, 10.77, 46.66], [3.35, 8.78, 44.07], [1.33, 10.77, 43.79], [1.33, 10.77, 41.78], [3.35, 10.77, 41.02], [1.33, 8.78, 40.94], [3.35, 8.78, 40.18], [3.35, 8.78, 38.17], [1.33, 10.77, 37.9], [3.35, 8.78, 35.31], [1.33, 10.77, 35.04], [1.33, 10.8, 33.02], [3.35, 10.81, 32.29], [1.33, 8.79, 32.28], [3.36, 8.79, 31.5], [3.41, 8.78, 29.55], [1.3, 10.68, 29.04]], "relaxed_positions_A": [[0.0, 7.51, 7.98], [0.0, 1.4, 7.46], [4.04, 9.9, 7.82], [4.04, 3.62, 8.14], [2.02, 0.49, 8.21], [2.02, 6.24, 8.22], [2.02, 8.87, 8.9], [2.02, 2.75, 8.9], [0.01, 10.06, 10.28], [4.04, 4.1, 10.39], [0.0, 0.61, 10.84], [4.04, 6.41, 11.01], [2.02, 3.21, 11.26], [2.02, 9.0, 11.37], [2.02, 11.44, 11.82], [2.02, 5.49, 11.84], [0.0, 0.94, 13.32], [0.0, 6.89, 13.32], [0.0, 3.39, 13.8], [0.0, 9.17, 13.96], [2.02, 5.99, 14.16], [2.02, 11.77, 14.32], [2.02, 2.31, 14.8], [2.02, 8.26, 14.8], [0.0, 3.68, 16.29], [0.0, 9.64, 16.29], [0.0, 6.13, 16.77], [0.0, 0.0, 16.93], [2.02, 8.73, 17.13], [2.02, 2.6, 17.28], [2.02, 5.05, 17.77], [2.02, 11.01, 17.77], [0.0, 6.42, 19.26], [0.0, 0.47, 19.26], [0.0, 8.88, 19.74], [0.0, 2.75, 19.9], [2.02, 11.47, 20.09], [2.02, 5.34, 20.25], [2.02, 7.8, 20.74], [2.02, 1.84, 20.74], [4.0, 9.2, 22.24], [4.03, 3.23, 22.24], [-0.0, 11.65, 22.66], [4.02, 5.52, 22.82], [2.01, 2.31, 23.1], [1.98, 8.09, 23.22], [2.01, 10.54, 23.63], [1.99, 4.64, 23.68], [0.12, 0.05, 25.13], [3.99, 6.0, 25.19], [3.99, 2.49, 25.77], [3.91, 8.27, 25.89], [2.01, 5.07, 25.93], [2.11, 10.87, 26.05], [3.36, 0.79, 27.4], [1.91, 7.35, 26.67], [3.4, 4.79, 52.96], [1.37, 6.77, 52.47], [1.37, 6.77, 50.47], [3.39, 6.77, 49.71], [1.37, 4.79, 49.62], [3.39, 4.79, 48.88], [3.39, 4.79, 46.87], [1.37, 6.78, 46.6], [3.39, 4.79, 44.01], [1.37, 6.78, 43.73], [1.37, 6.78, 41.72], [3.39, 6.77, 40.96], [1.37, 4.79, 40.88], [3.39, 4.79, 40.12], [3.39, 4.79, 38.11], [1.37, 6.78, 37.84], [3.39, 4.79, 35.25], [1.37, 6.78, 34.98], [1.38, 6.75, 32.97], [3.4, 6.75, 32.19], [1.37, 4.77, 32.09], [3.39, 4.76, 31.33], [3.36, 4.77, 29.32], [1.46, 6.85, 29.19], [3.4, 0.82, 52.96], [1.37, 2.8, 52.47], [1.37, 2.8, 50.47], [3.39, 2.8, 49.71], [1.37, 0.82, 49.62], [3.39, 0.82, 48.88], [3.39, 0.82, 46.87], [1.37, 2.81, 46.6], [3.39, 0.82, 44.01], [1.37, 2.8, 43.73], [1.37, 2.8, 41.72], [3.39, 2.8, 40.96], [1.37, 0.82, 40.88], [3.39, 0.82, 40.12], [3.39, 0.82, 38.11], [1.37, 2.81, 37.84], [3.39, 0.82, 35.25], [1.37, 2.8, 34.98], [1.37, 2.8, 32.95], [3.39, 2.79, 32.21], [1.37, 0.83, 32.07], [3.39, 0.83, 31.32], [3.38, 0.81, 29.3], [1.29, 2.82, 28.9], [3.4, 8.76, 52.96], [1.37, 10.74, 52.47], [1.37, 10.74, 50.47], [3.39, 10.74, 49.71], [1.37, 8.76, 49.62], [3.39, 8.76, 48.88], [3.39, 8.76, 46.87], [1.37, 10.75, 46.6], [3.39, 8.76, 44.01], [1.37, 10.75, 43.73], [1.37, 10.75, 41.72], [3.39, 10.75, 40.96], [1.37, 8.76, 40.88], [3.39, 8.76, 40.12], [3.39, 8.76, 38.11], [1.37, 10.75, 37.84], [3.39, 8.76, 35.25], [1.37, 10.75, 34.98], [1.38, 10.77, 32.97], [3.4, 10.78, 32.22], [1.38, 8.76, 32.18], [3.42, 8.77, 31.42], [3.47, 8.76, 29.44], [1.39, 10.66, 29.08]], "largest_force_eV_per_A": 0.034}, "notes_on_the_results": {"warnings": ["Alone, the slab of BaZrN₂ has states deep in its gap, as a face that isn't fully reconstructed does. Its bare levels, the dipole and the work may therefore be far from a real surface's, and so may the line-up where the crystals hardly bond.", "The joined cell has rearranged, moving an atom of Cu in LaCuOSe by 1.6 Å, and another search could end elsewhere."]}, "run_times": ["structure search with the learned potential PET-MAD and D3 (128 atoms): 217 s on 16 vCPUs (AMD EPYC).", "r²SCAN+rVV10 potentials and edges of a bulk crystal in our DFT code, 2 runs (8 atoms): 4 to 5 s each on 16 vCPUs (AMD EPYC).", "HSE06 band edges of a bulk crystal in our DFT code, 2 runs (8 atoms): 14 to 23 s each on 16 vCPUs (AMD EPYC, Intel Xeon).", "r²SCAN+rVV10 relaxation of a slab in our DFT code (128 atoms): 2,165 s on 16 vCPUs (Intel Xeon).", "r²SCAN+rVV10 single point of a slab in our DFT code, 3 runs (56 to 128 atoms): 65 to 269 s each on 16 vCPUs (Intel Xeon).", "r²SCAN+rVV10 relaxation of a slab in our DFT code, 2 runs (56 to 72 atoms): 73 to 158 s each on 16 vCPUs (Intel Xeon)."]}